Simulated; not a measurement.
{"subject": "Diffusion of Cl along the Σ9 (114)[1-10] symmetric tilt boundary of Rh (fcc)", "series": ["Solutes and the host's own atoms diffusing along the Σ9 (114)[1-10] symmetric tilt boundary of Rh (fcc), in which the moving element changes", "Diffusion of Cl along grain boundaries of Rh (fcc), in which the boundary changes", "Diffusion of Cl along the Σ9 (114)[1-10] symmetric tilt boundary of metals, in which the host changes"], "method": "Plane-wave PAW r²SCAN, at a cutoff of 450 eV, with no spin–orbit coupling, zero-point energy, tunnelling or entropy. The periodic cell has 216 sites and one defect, 10.7 Å from its images. Its size is fixed, as are the atoms at its second boundary, 12.3 Å away. The perfect crystal's cell has 108 sites, and meshes that are about as dense. A learned potential proposed the defect's forms and the hops between them, some of several atoms at once, within about 4.5 Å of the boundary. An optimiser of ours then relaxed on r²SCAN's forces the forms that might be lowest, and the forms and saddles of the lowest routes, aiming at 0.03 eV/Å, on 4 k-points and with a Gaussian smearing of 0.25 eV. Those runs had no spin. It passed by those of the host's hops that the potential, corrected by the case's DFT results, put about 0.3 eV or more under their route's top. Hops in which atoms pass from site to site in a ring round the cell were left out. Each relaxed hop was traced from end to end, in steps that move no atom by more than about 1 Å, so a short one may have no points but its ends and its top. No frequencies were calculated. Each energy is a single point on 20 k-points, with a search for lower electronic states, extrapolated from a smearing of 0.15 eV. There the program solves a few k-points and interpolates to the rest, and the search's trials take a coarser mesh. The other methods are such single points on r²SCAN's deciding structures, on 20 k-points, scaled to their own volume of Rh: PBEsol (390 eV, lengths × 0.9943) and RPBE (390 eV, lengths × 1.0142). Lengths, charges and moments are r²SCAN's. A route is a chain of hops that carries Cl on without end, at least partly along the named direction, and its migration barrier is its highest point over that defect's lowest form. A guest and its vacancy or extra atom travel together, within about half the cell's width, so routes on which they part are left out. Each activation energy counts from the lowest state in its own cell, so where the boundary binds the mover it can have a higher one than the crystal and still carry more. An activation energy adds the cost of forming that defect from the lowest state of Cl in the same cell, with the host's atoms taken from or given to the perfect crystal.", "known_errors": "In random cases without a gap, a second search, twice as hard and on another potential, changed the easiest direction's value by 0.03 eV on average (2% of the mean value), and by over 0.1 eV in 4 of 32, and the other direction's by 0.02 eV on average (1% of the mean value), and by over 0.1 eV in 3 of 32. In tests, mostly of metals' grain boundaries, a new search in a cell of about twice the area changed the easiest direction's value by 0.15 eV on average (8% of the mean value), and by over 0.1 eV in 7 of 12, and the other direction's by 0.13 eV on average (6% of the mean value), and by over 0.1 eV in 3 of 11. One ordered boundary or interface at 0 K isn't a real one, which is more disordered and has many routes.", "lab_check": "This sort missed its lab check, of activation energies in metals. Differences between guests in one metal were off by 0.41 eV, or 148% of their measured size. Differences between metals' self-diffusion were off by 0.50 eV, or 54% of their measured size. Most guests' measurements are of the triple product, which includes segregation, and were compared with the route's top over the guest in the perfect crystal. The median of three of our higher-energy boundaries stood for a polycrystal. Each was taken in its easiest direction, though a real polycrystal needs the harder ones too.", "clean_boundary": {"method": "r²SCAN", "crystal": "fcc", "sigma": 9, "disorientation_deg": 38.94, "energy_J_m2": 1.258, "excess_volume_A": 0.16, "work_of_separation_J_m2": 4.35, "roomiest_hole_radius_A": 2.01, "roomiest_hole_radius_in_the_bulk_A": 1.9, "repeat_in_coincidence_cells": 1, "found_by": "A search of 1,774 trials on interatomic potentials, ranked by the learned PET-MAD, varied the grains' slide, the boundary's number of atoms and its repeat, at the crystal's composition. r²SCAN relaxed the lowest candidates, and this is the lowest of those that ended soundly, or the simplest that ties with it. Another form lies within 3% of its energy."}, "doubts": ["Some of these results are doubtful; see the notes after them."], "in_the_perfect_crystal": [{"defect": "Cl on a site", "searched": {"PET-MAD": {"starts": 5, "forms": 1}, "r²SCAN": {"forms": 1}}, "forms": [{"form": "A", "Cl": {"neighbours_A": {"Rh": [2.41, 2.41, 2.41, 2.41]}, "next_atom_beyond_those_A": 2.79, "Voronoi_volume_A3": 14.2, "from_the_nearest_Rh_site_A": 0.52, "Bader_charge_e": -0.4}, "over_the_lowest_form_eV": {"r²SCAN": 0.0}}], "lowest_form_over_the_lowest_state_of_Cl_here_eV": {"r²SCAN": 0.0, "PBEsol": 0.0, "RPBE": 0.0}}, {"defect": "Cl in place of Rh, with one Rh vacancy", "searched": {"PET-MAD": {"starts": 20, "forms": 5, "paths": 13}, "r²SCAN": {"forms": 2, "paths": 1, "further_tops_looked_at": 1}}, "forms": [{"form": "A", "Cl": {"neighbours_A": {"Rh": [2.36, 2.36, 2.36, 2.36]}, "next_atom_beyond_those_A": 3.04, "Voronoi_volume_A3": 17.0, "from_the_nearest_Rh_site_A": 1.34, "Bader_charge_e": -0.42}, "emptiest_Rh_site_before_it_was_emptied": {"neighbours_A": {"Rh": [2.69, 2.69, 2.69, 2.69, 2.69, 2.69, 2.69, 2.69, 2.69, 2.69, 2.69, 2.69]}, "next_atom_beyond_those_A": 3.8, "Voronoi_volume_A3": 13.7}, "nearest_atom_to_that_site_now_A": 1.35, "Cl_to_that_A": 1.35, "over_the_lowest_form_eV": {"r²SCAN": 0.0}}, {"form": "B", "Cl": {"neighbours_A": {"Rh": [2.41, 2.41, 2.42, 2.42]}, "next_atom_beyond_those_A": 2.76, "Voronoi_volume_A3": 14.3, "from_the_nearest_Rh_site_A": 0.54, "Bader_charge_e": -0.41}, "emptiest_Rh_site_before_it_was_emptied": {"neighbours_A": {"Rh": [2.69, 2.69, 2.69, 2.69, 2.69, 2.69, 2.69, 2.69, 2.69, 2.69, 2.69, 2.69]}, "next_atom_beyond_those_A": 3.8, "Voronoi_volume_A3": 13.7}, "nearest_atom_to_that_site_now_A": 2.59, "Cl_to_that_A": 4.21, "over_the_lowest_form_eV": {"r²SCAN": 1.24}}], "lowest_form_over_the_lowest_state_of_Cl_here_eV": {"r²SCAN": 0.44, "PBEsol": 0.79, "RPBE": 0.46}, "main_hops": [{"hop": 1, "between_forms": ["A", "B"], "atoms_that_move_A": [["Rh", 2.57], ["Cl", 1.02]], "Cl_at_the_top": {"neighbours_A": {"Rh": [2.35, 2.37, 2.38, 2.38, 2.45]}, "next_atom_beyond_those_A": 2.99, "Voronoi_volume_A3": 15.2, "Bader_charge_e": -0.4}, "top_over_its_two_ends_eV": {"r²SCAN": [2.29, 1.04]}, "top_over_the_lowest_form_eV": {"r²SCAN": 2.29}}], "lowest_route_in_any_direction": {"hops_in_a_repeat": 4, "repeat_A": 2.69, "highest_hop": 1, "migration_barrier_eV": {"r²SCAN": 2.29, "PBEsol": 2.39, "RPBE": 2.13}}}, {"defect": "Cl as an interstitial, or on a site beside an interstitial Rh atom", "searched": {"PET-MAD": {"starts": 44, "forms": 3, "paths": 24}, "r²SCAN": {"forms": 2, "paths": 1}}, "forms": [{"form": "A", "Cl": {"neighbours_A": {"Rh": [2.15, 2.15, 2.15, 2.15, 2.15, 2.15]}, "next_atom_beyond_those_A": 3.34, "Voronoi_volume_A3": 9.9, "from_the_nearest_Rh_site_A": 1.9, "Bader_charge_e": -0.42}, "over_the_lowest_form_eV": {"r²SCAN": 0.0}}, {"form": "B", "Cl": {"neighbours_A": {"Rh": [2.06, 2.06, 2.06, 2.06]}, "next_atom_beyond_those_A": 3.18, "Voronoi_volume_A3": 11.9, "from_the_nearest_Rh_site_A": 1.65, "Bader_charge_e": -0.31}, "over_the_lowest_form_eV": {"r²SCAN": 0.41}}], "lowest_form_over_the_lowest_state_of_Cl_here_eV": {"r²SCAN": 2.51, "PBEsol": 2.51, "RPBE": 2.36}, "main_hops": [{"hop": 1, "between_forms": ["B", "A"], "atoms_that_move_A": [["Cl", 1.65]], "Cl_at_the_top": {"neighbours_A": {"Rh": [2.04, 2.04, 2.04, 2.41, 2.61, 2.61, 2.62]}, "next_atom_beyond_those_A": 3.12, "Voronoi_volume_A3": 11.1, "Bader_charge_e": -0.4}, "top_over_its_two_ends_eV": {"r²SCAN": [0.95, 1.36]}, "top_over_the_lowest_form_eV": {"r²SCAN": 1.36}}], "lowest_route_in_any_direction": {"hops_in_a_repeat": 2, "repeat_A": 2.69, "highest_hop": 1, "migration_barrier_eV": {"r²SCAN": 1.36, "PBEsol": 1.51, "RPBE": 1.23}}}], "at_the_boundary": [{"defect": "Cl on a site", "searched": {"PET-MAD": {"starts": 26, "forms": 10}, "r²SCAN": {"forms": 1}}, "forms": [{"form": "A", "Cl": {"height_A": 2.62, "neighbours_A": {"Rh": [2.37, 2.39, 2.41]}, "next_atom_beyond_those_A": 2.81, "Voronoi_volume_A3": 16.1, "from_the_nearest_Rh_site_A": 0.65, "Bader_charge_e": -0.41}, "over_the_lowest_form_eV": {"r²SCAN": 0.0}}], "lowest_form_over_the_lowest_state_of_Cl_here_eV": {"r²SCAN": 0.0, "PBEsol": 0.0, "RPBE": 0.0}}, {"defect": "Cl in place of Rh, with one Rh vacancy", "searched": {"PET-MAD": {"starts": 242, "forms": 194, "paths": 666}, "r²SCAN": {"forms": 14, "paths": 11, "further_tops_looked_at": 27}}, "forms": [{"form": "A", "Cl": {"height_A": 1.16, "neighbours_A": {"Rh": [2.31, 2.33, 2.33]}, "next_atom_beyond_those_A": 2.88, "Voronoi_volume_A3": 17.2, "from_the_nearest_Rh_site_A": 0.87, "Bader_charge_e": -0.42}, "emptiest_Rh_site_before_it_was_emptied": {"height_A": 2.24, "neighbours_A": {"Rh": [2.57, 2.6, 2.62, 2.64, 2.64, 2.67, 2.67, 2.67, 2.67, 2.69, 2.69]}, "next_atom_beyond_those_A": 3.67, "Voronoi_volume_A3": 13.7}, "nearest_atom_to_that_site_now_A": 1.72, "Cl_to_that_A": 1.72, "over_the_lowest_form_eV": {"r²SCAN": 0.0}}, {"form": "B", "Cl": {"height_A": 0.16, "neighbours_A": {"Rh": [2.37, 2.38, 2.39, 2.57, 2.78]}, "next_atom_beyond_those_A": 3.12, "Voronoi_volume_A3": 17.4, "from_the_nearest_Rh_site_A": 1.3, "Bader_charge_e": -0.44}, "emptiest_Rh_site_before_it_was_emptied": {"height_A": 0.06, "neighbours_A": {"Rh": [2.59, 2.59, 2.63, 2.63, 2.67, 2.67, 2.69, 2.69, 2.83, 2.83, 2.85, 2.85]}, "next_atom_beyond_those_A": 3.61, "Voronoi_volume_A3": 14.0}, "nearest_atom_to_that_site_now_A": 1.35, "Cl_to_that_A": 1.35, "over_the_lowest_form_eV": {"r²SCAN": 0.06}}, {"form": "C", "Cl": {"height_A": 0.53, "neighbours_A": {"Rh": [2.34, 2.35, 2.38]}, "next_atom_beyond_those_A": 2.69, "Voronoi_volume_A3": 17.6, "from_the_nearest_Rh_site_A": 1.23, "Bader_charge_e": -0.43}, "emptiest_Rh_site_before_it_was_emptied": {"height_A": 0.66, "neighbours_A": {"Rh": [2.57, 2.58, 2.58, 2.6, 2.63, 2.63, 2.69, 2.69, 2.71, 2.71, 3.01]}, "next_atom_beyond_those_A": 3.61, "Voronoi_volume_A3": 13.9}, "nearest_atom_to_that_site_now_A": 1.45, "Cl_to_that_A": 1.45, "over_the_lowest_form_eV": {"r²SCAN": 0.2}}, {"form": "D", "Cl": {"height_A": 1.24, "neighbours_A": {"Rh": [2.28, 2.3, 2.4]}, "next_atom_beyond_those_A": 2.89, "Voronoi_volume_A3": 18.1, "from_the_nearest_Rh_site_A": 1.3, "Bader_charge_e": -0.42}, "emptiest_Rh_site_before_it_was_emptied": {"height_A": 1.08, "neighbours_A": {"Rh": [2.57, 2.58, 2.58, 2.67, 2.67, 2.69, 2.69, 2.83, 2.83, 2.83, 2.83, 2.9]}, "next_atom_beyond_those_A": 3.63, "Voronoi_volume_A3": 14.1}, "nearest_atom_to_that_site_now_A": 1.44, "Cl_to_that_A": 1.44, "over_the_lowest_form_eV": {"r²SCAN": 0.2}}, {"form": "E", "Cl": {"height_A": 1.52, "neighbours_A": {"Rh": [2.4, 2.4, 2.46, 2.47]}, "next_atom_beyond_those_A": 2.94, "Voronoi_volume_A3": 17.2, "from_the_nearest_Rh_site_A": 1.08, "Bader_charge_e": -0.42}, "emptiest_Rh_site_before_it_was_emptied": {"height_A": 2.24, "neighbours_A": {"Rh": [2.57, 2.6, 2.62, 2.64, 2.64, 2.67, 2.67, 2.67, 2.67, 2.69, 2.69]}, "next_atom_beyond_those_A": 3.67, "Voronoi_volume_A3": 13.7}, "nearest_atom_to_that_site_now_A": 1.49, "Cl_to_that_A": 1.49, "over_the_lowest_form_eV": {"r²SCAN": 0.32}}, {"form": "F", "Cl": {"height_A": 1.35, "neighbours_A": {"Rh": [2.37, 2.46, 2.52, 2.59, 2.63, 2.71, 2.85, 2.93]}, "next_atom_beyond_those_A": 3.08, "Voronoi_volume_A3": 15.0, "from_the_nearest_Rh_site_A": 0.47, "Bader_charge_e": -0.43}, "emptiest_Rh_site_before_it_was_emptied": {"height_A": 0.66, "neighbours_A": {"Rh": [2.57, 2.58, 2.58, 2.6, 2.63, 2.63, 2.69, 2.69, 2.71, 2.71, 3.01]}, "next_atom_beyond_those_A": 3.61, "Voronoi_volume_A3": 13.9}, "nearest_atom_to_that_site_now_A": 2.4, "Cl_to_that_A": 4.58, "over_the_lowest_form_eV": {"r²SCAN": 1.0}}], "lowest_form_over_the_lowest_state_of_Cl_here_eV": {"r²SCAN": 0.4, "PBEsol": 0.55, "RPBE": 0.4}, "main_hops": [{"hop": 1, "between_forms": ["C", "D"], "atoms_that_move_A": [["Rh", 2.61], ["Cl", 1.18]], "Cl_at_the_top": {"height_A": 1.32, "neighbours_A": {"Rh": [2.33, 2.37, 2.38, 2.41, 2.44]}, "next_atom_beyond_those_A": 2.81, "Voronoi_volume_A3": 13.7, "Bader_charge_e": -0.45}, "top_over_its_two_ends_eV": {"r²SCAN": [1.31, 1.31]}, "top_over_the_lowest_form_eV": {"r²SCAN": 1.51}}, {"hop": 2, "between_forms": ["one that isn't listed", "one that isn't listed"], "atoms_that_move_A": [["Rh", 2.56], ["Cl", 1.5]], "Cl_at_the_top": {"height_A": 0.5, "neighbours_A": {"Rh": [2.38, 2.38, 2.46, 2.51, 2.52, 2.66, 2.66, 2.78, 2.97]}, "next_atom_beyond_those_A": 3.16, "Voronoi_volume_A3": 13.5, "Bader_charge_e": -0.44}, "top_over_the_lowest_form_eV": {"r²SCAN": 1.85}}, {"hop": 3, "between_forms": ["E", "one that isn't listed"], "atoms_that_move_A": [["Rh", 2.73], ["Cl", 1.5]], "Cl_at_the_top": {"height_A": 1.54, "neighbours_A": {"Rh": [2.34, 2.34, 2.35]}, "next_atom_beyond_those_A": 2.72, "Voronoi_volume_A3": 15.2, "Bader_charge_e": -0.41}, "top_over_the_lowest_form_eV": {"r²SCAN": 1.86}}, {"hop": 4, "between_forms": ["E", "F"], "atoms_that_move_A": [["Rh", 2.45], ["Cl", 1.22]], "Cl_at_the_top": {"height_A": 1.48, "neighbours_A": {"Rh": [2.35, 2.35]}, "next_atom_beyond_those_A": 2.81, "Voronoi_volume_A3": 16.7, "Bader_charge_e": -0.42}, "top_over_its_two_ends_eV": {"r²SCAN": [1.57, 0.89]}, "top_over_the_lowest_form_eV": {"r²SCAN": 1.89}}], "lowest_route_along_[1-10]": {"hops_in_a_repeat": 3, "repeat_A": {"[1-10]": 2.69, "[22-1]": 0.0}, "highest_hop": 1, "migration_barrier_eV": {"r²SCAN": 1.51, "PBEsol": 1.49, "RPBE": 1.44}}, "lowest_route_along_[22-1]": {"hops_in_a_repeat": 18, "repeat_A": {"[1-10]": 8.06, "[22-1]": 11.4}, "highest_hop": 4, "migration_barrier_eV": {"r²SCAN": 1.89, "PBEsol": 2.01, "RPBE": 1.72}}}, {"defect": "Cl as an interstitial, or on a site beside an interstitial Rh atom", "searched": {"PET-MAD": {"starts": 156, "forms": 51, "paths": 516}, "r²SCAN": {"forms": 7, "paths": 8, "further_tops_looked_at": 17}}, "forms": [{"form": "A", "Cl": {"height_A": 1.04, "neighbours_A": {"Rh": [2.19, 2.19, 2.27, 2.28, 2.35, 2.35]}, "next_atom_beyond_those_A": 3.33, "Voronoi_volume_A3": 12.0, "from_the_nearest_Rh_site_A": 1.81, "Bader_charge_e": -0.42}, "over_the_lowest_form_eV": {"r²SCAN": 0.0}}, {"form": "B", "Cl": {"height_A": 0.79, "neighbours_A": {"Rh": [2.11, 2.18, 2.18, 2.21, 2.36]}, "next_atom_beyond_those_A": 3.18, "Voronoi_volume_A3": 12.6, "from_the_nearest_Rh_site_A": 1.57, "Bader_charge_e": -0.39}, "over_the_lowest_form_eV": {"r²SCAN": 0.74}}, {"form": "C", "Cl": {"height_A": 0.84, "neighbours_A": {"Rh": [2.15, 2.25, 2.25, 2.25, 2.25]}, "next_atom_beyond_those_A": 2.87, "Voronoi_volume_A3": 12.0, "from_the_nearest_Rh_site_A": 1.27, "Bader_charge_e": -0.41}, "host_atoms_well_off_their_sites": 1, "over_the_lowest_form_eV": {"r²SCAN": 0.96}}, {"form": "D", "Cl": {"height_A": 1.4, "neighbours_A": {"Rh": [2.21, 2.22, 2.22, 2.29, 2.3]}, "next_atom_beyond_those_A": 2.81, "Voronoi_volume_A3": 12.1, "from_the_nearest_Rh_site_A": 1.52, "Bader_charge_e": -0.42}, "host_atoms_well_off_their_sites": 2, "over_the_lowest_form_eV": {"r²SCAN": 1.38}}], "lowest_form_over_the_lowest_state_of_Cl_here_eV": {"r²SCAN": 0.84, "PBEsol": 0.79, "RPBE": 0.89}, "main_hops": [{"hop": 1, "between_forms": ["A", "B"], "atoms_that_move_A": [["Cl", 1.63]], "Cl_at_the_top": {"height_A": 0.73, "neighbours_A": {"Rh": [2.14, 2.17, 2.18, 2.35]}, "next_atom_beyond_those_A": 2.6, "Voronoi_volume_A3": 12.6, "Bader_charge_e": -0.42}, "top_over_its_two_ends_eV": {"r²SCAN": [0.92, 0.18]}, "top_over_the_lowest_form_eV": {"r²SCAN": 0.92}}, {"hop": 2, "between_forms": ["D", "C"], "atoms_that_move_A": [["Cl", 3.15], ["Rh", 1.56], ["Rh", 1.1], ["Rh", 1.08], ["Rh", 0.83], ["Rh", 0.82]], "Cl_at_the_top": {"height_A": 0.9, "neighbours_A": {"Rh": [2.12, 2.13, 2.17, 2.34, 2.53]}, "next_atom_beyond_those_A": 2.85, "Voronoi_volume_A3": 12.6, "Bader_charge_e": -0.41}, "top_over_its_two_ends_eV": {"r²SCAN": [1.03, 1.45]}, "top_over_the_lowest_form_eV": {"r²SCAN": 2.41}}], "lowest_route_along_[1-10]": {"hops_in_a_repeat": 2, "repeat_A": {"[1-10]": 2.69, "[22-1]": 0.0}, "highest_hop": 1, "migration_barrier_eV": {"r²SCAN": 0.92, "PBEsol": 1.02, "RPBE": 0.81}}, "lowest_route_along_[22-1]": {"hops_in_a_repeat": 8, "repeat_A": {"[1-10]": 2.69, "[22-1]": 11.4}, "highest_hop": 2, "migration_barrier_eV": {"r²SCAN": 2.41, "PBEsol": 2.55, "RPBE": 2.17}}}], "result": {"in the perfect crystal": {"carried_in_r²SCAN_by": "Cl in place of Rh, with one Rh vacancy", "activation_energy_eV": {"r²SCAN": 2.73, "PBEsol": 3.18, "RPBE": 2.6}}, "along [1-10]": {"carried_in_r²SCAN_by": "Cl as an interstitial, or on a site beside an interstitial Rh atom", "activation_energy_eV": {"r²SCAN": 1.76, "PBEsol": 1.8, "RPBE": 1.7}}, "along [22-1]": {"carried_in_r²SCAN_by": "Cl in place of Rh, with one Rh vacancy", "activation_energy_eV": {"r²SCAN": 2.29, "PBEsol": 2.55, "RPBE": 2.12}}, "segregation_energy_eV_negative_if_bound": {"r²SCAN": -0.95, "PBEsol": -0.82, "RPBE": -0.86}, "easiest_top_over_the_lowest_state_in_the_perfect_crystal_eV": {"r²SCAN": 0.81, "PBEsol": 0.99, "RPBE": 0.84}, "easiest_direction_less_the_perfect_crystal_eV": {"r²SCAN": -0.97, "PBEsol": -1.37, "RPBE": -0.9}, "agreement": "The methods agree on the sign. In r²SCAN, PBEsol and RPBE the activation energy is lower along the boundary. They span 0.47 eV, or 34% of the largest.", "with_the_segregation_energy_counted": {"about": "That difference plus the segregation energy is the change in the activation energy of the flux of Cl, while it's dilute and in equilibrium with the perfect crystal. A strongly bound one soon fills its sites, and then gains less.", "easiest_direction_less_the_perfect_crystal_eV": {"r²SCAN": -1.92, "PBEsol": -2.19, "RPBE": -1.76}, "agreement": "The methods agree on the sign. In r²SCAN, PBEsol and RPBE that flux has a lower activation energy along the boundary. They span 0.43 eV, or 20% of the largest."}, "log10_rates": {"about": "The common logarithm of (kT/h) exp(−E/kT), per second, with that activation energy as E. The prefactor is assumed, and entropies and correlation are left out, so it may be off by a few powers of ten.", "at_100_C": {"easiest direction": {"r²SCAN": -10.9, "PBEsol": -11.4, "RPBE": -10.1, "spread": 1.3}, "perfect crystal": {"r²SCAN": -24.0, "PBEsol": -30.1, "RPBE": -22.2, "spread": 7.9}}, "at_400_C": {"easiest direction": {"r²SCAN": -0.0, "PBEsol": -0.3, "RPBE": 0.4, "spread": 0.7}, "perfect crystal": {"r²SCAN": -7.3, "PBEsol": -10.7, "RPBE": -6.3, "spread": 4.4}}}}, "structures": {"of": "Cl as an interstitial, or on a site beside an interstitial Rh atom, at the boundary, relaxed in r²SCAN", "cell_A": [[10.7498, 0.0, 0.0], [5.3749, 11.4019, 0.0], [0.0, 0.0, 24.5042]], "boundary_at_z_A": 12.25, "symbols": "Rh Rh Rh Rh Rh Rh Rh Rh Rh Rh Rh Rh Rh Rh Rh Rh Rh Rh Rh Rh Rh Rh Rh Rh Rh Rh Rh Rh Rh Rh Rh Rh Rh Rh Rh Rh Rh Rh Rh Rh Rh Rh Rh Rh Rh Rh Rh Rh Rh Rh Rh Rh Rh Rh Rh Rh Rh Rh Rh Rh Rh Rh Rh Rh Rh Rh Rh Rh Rh Rh Rh Rh Rh Rh Rh Rh Rh Rh Rh Rh Rh Rh Rh Rh Rh Rh Rh Rh Rh Rh Rh Rh Rh Rh Rh Rh Rh Rh Rh Rh Rh Rh Rh Rh Rh Rh Rh Rh Rh Rh Rh Rh Rh Rh Rh Rh Rh Rh Rh Rh Rh Rh Rh Rh Rh Rh Rh Rh Rh Rh Rh Rh Rh Rh Rh Rh Rh Rh Rh Rh Rh Rh Rh Rh Rh Rh Rh Rh Rh Rh Rh Rh Rh Rh Rh Rh Rh Rh Rh Rh Rh Rh Rh Rh Rh Rh Rh Rh Rh Rh Rh Rh Rh Rh Rh Rh Rh Rh Rh Rh Rh Rh Rh Rh Rh Rh Rh Rh Rh Rh Rh Rh Rh Rh Rh Rh Rh Rh Rh Rh Rh Rh Rh Rh Rh Rh Rh Rh Rh Rh Rh Rh Rh Rh Rh Rh Cl", "lowest_form_A": [[0.67, 2.84, 0.06], [0.67, 10.68, 0.66], [0.67, 6.33, 1.08], [2.02, 1.38, 1.73], [0.67, 7.08, 22.78], [2.02, 0.63, 23.42], [2.02, 4.98, 23.85], [2.02, 8.54, 24.44], [3.36, 2.84, 0.06], [3.36, 10.68, 0.66], [3.36, 6.33, 1.08], [4.7, 1.38, 1.73], [3.36, 7.08, 22.78], [4.7, 0.63, 23.42], [4.7, 4.98, 23.85], [4.7, 8.54, 24.44], [6.05, 2.84, 0.06], [6.05, 10.68, 0.66], [6.05, 6.33, 1.08], [7.39, 1.38, 1.73], [6.05, 7.08, 22.78], [7.39, 0.63, 23.42], [7.39, 4.98, 23.85], [7.39, 8.54, 24.44], [8.73, 2.84, 0.06], [8.73, 10.68, 0.66], [8.73, 6.33, 1.08], [10.08, 1.38, 1.73], [8.73, 7.08, 22.78], [10.08, 0.63, 23.42], [10.08, 4.98, 23.85], [10.08, 8.54, 24.44], [2.01, 4.13, 2.21], [0.67, 8.63, 2.23], [0.67, 11.06, 3.18], [2.02, 6.63, 3.36], [0.67, 2.28, 3.82], [2.02, 9.17, 4.42], [0.67, 4.74, 4.63], [2.02, 0.4, 5.3], [0.67, 7.24, 5.6], [2.02, 2.88, 6.09], [0.67, 9.89, 6.58], [2.02, 5.34, 6.88], [0.67, 1.0, 7.55], [2.02, 7.95, 7.76], [0.67, 3.47, 8.36], [2.01, 10.51, 8.8], [0.67, 6.06, 9.0], [0.65, 8.54, 9.92], [2.02, 1.59, 9.92], [2.02, 4.29, 10.47], [0.65, 10.93, 11.04], [0.66, 2.7, 12.1], [2.02, 8.93, 12.08], [2.01, 0.6, 12.96], [2.02, 4.74, 13.12], [0.66, 9.96, 14.07], [0.46, 7.35, 14.81], [2.02, 2.67, 14.49], [2.02, 0.29, 15.5], [0.67, 4.76, 15.61], [2.02, 9.16, 16.2], [0.67, 2.22, 16.7], [2.02, 6.64, 16.97], [0.67, 11.03, 17.62], [2.02, 4.16, 17.88], [0.67, 8.54, 18.43], [2.02, 1.54, 18.9], [0.67, 6.06, 19.21], [2.02, 10.43, 19.89], [0.67, 3.47, 20.07], [2.02, 7.97, 20.69], [0.67, 0.93, 21.14], [2.02, 5.36, 21.32], [2.02, 2.92, 22.27], [0.67, 9.83, 22.3], [4.7, 4.13, 2.21], [3.36, 8.63, 2.23], [3.36, 11.06, 3.18], [4.7, 6.63, 3.36], [3.36, 2.28, 3.83], [4.7, 9.17, 4.42], [3.36, 4.74, 4.63], [4.7, 0.4, 5.3], [3.36, 7.24, 5.6], [4.71, 2.88, 6.1], [3.36, 9.89, 6.58], [4.71, 5.35, 6.9], [3.36, 1.0, 7.55], [4.72, 7.95, 7.76], [3.36, 3.47, 8.36], [4.71, 10.51, 8.81], [3.36, 6.06, 9.01], [3.38, 8.54, 9.92], [4.7, 1.64, 9.92], [4.7, 4.34, 10.53], [3.38, 10.93, 11.04], [3.42, 6.44, 11.5], [3.37, 2.7, 12.1], [4.71, 8.67, 12.25], [4.71, 0.64, 12.96], [4.72, 5.06, 13.32], [3.37, 9.96, 14.07], [3.56, 7.35, 14.8], [4.7, 2.75, 14.46], [4.7, 0.32, 15.49], [3.36, 4.75, 15.61], [4.74, 9.16, 16.23], [3.36, 2.22, 16.7], [4.74, 6.65, 16.99], [3.36, 11.03, 17.62], [4.7, 4.16, 17.88], [3.36, 8.54, 18.43], [4.7, 1.53, 18.89], [3.36, 6.06, 19.2], [4.7, 10.42, 19.89], [3.36, 3.47, 20.07], [4.7, 7.96, 20.69], [3.36, 0.93, 21.14], [4.71, 5.36, 21.32], [4.7, 2.92, 22.27], [3.36, 9.83, 22.3], [7.39, 4.13, 2.21], [6.04, 8.63, 2.23], [6.05, 11.07, 3.18], [7.39, 6.63, 3.36], [6.05, 2.28, 3.83], [7.39, 9.17, 4.41], [6.05, 4.74, 4.64], [7.39, 0.4, 5.3], [6.05, 7.24, 5.6], [7.39, 2.87, 6.1], [6.05, 9.89, 6.58], [7.39, 5.34, 6.91], [6.05, 1.01, 7.55], [7.39, 7.95, 7.78], [6.05, 3.47, 8.39], [7.39, 10.5, 8.82], [6.05, 6.07, 9.05], [6.05, 8.52, 9.98], [7.39, 1.63, 9.94], [7.39, 4.35, 10.54], [6.05, 10.86, 11.1], [6.05, 6.47, 11.61], [6.05, 2.78, 12.15], [7.39, 8.63, 12.28], [7.39, 0.63, 12.94], [7.39, 5.04, 13.3], [6.04, 9.96, 14.06], [6.1, 7.25, 14.47], [7.39, 2.74, 14.46], [7.39, 0.32, 15.48], [6.04, 4.76, 15.62], [7.39, 9.11, 16.16], [6.05, 2.23, 16.69], [7.39, 6.64, 16.93], [6.06, 11.03, 17.64], [7.39, 4.16, 17.88], [6.06, 8.54, 18.44], [7.39, 1.53, 18.88], [6.06, 6.06, 19.22], [7.39, 10.42, 19.89], [6.05, 3.46, 20.07], [7.39, 7.96, 20.69], [6.05, 0.92, 21.14], [7.39, 5.34, 21.34], [7.39, 2.92, 22.27], [6.05, 9.83, 22.3], [10.08, 4.13, 2.21], [8.73, 8.63, 2.23], [8.74, 11.07, 3.18], [10.08, 6.63, 3.36], [8.73, 2.28, 3.83], [10.08, 9.17, 4.42], [8.73, 4.74, 4.63], [10.08, 0.4, 5.3], [8.73, 7.24, 5.6], [10.07, 2.88, 6.1], [8.73, 9.89, 6.58], [10.07, 5.35, 6.9], [8.73, 1.01, 7.55], [10.06, 7.95, 7.76], [8.73, 3.47, 8.39], [10.07, 10.52, 8.81], [8.73, 6.07, 9.05], [8.73, 8.52, 9.97], [10.09, 1.64, 9.92], [10.08, 4.33, 10.52], [8.73, 10.86, 11.09], [8.72, 6.47, 11.6], [8.73, 2.78, 12.14], [10.07, 8.67, 12.25], [10.07, 0.63, 12.96], [10.06, 5.05, 13.31], [8.74, 9.96, 14.06], [8.69, 7.24, 14.39], [10.08, 2.75, 14.46], [10.09, 0.32, 15.49], [8.74, 4.76, 15.61], [10.04, 9.17, 16.23], [8.73, 2.23, 16.69], [10.04, 6.65, 17.0], [8.72, 11.03, 17.64], [10.08, 4.16, 17.88], [8.73, 8.54, 18.44], [10.08, 1.53, 18.89], [8.72, 6.06, 19.22], [10.08, 10.42, 19.89], [8.74, 3.46, 20.07], [10.08, 7.96, 20.69], [8.73, 0.92, 21.14], [10.07, 5.35, 21.33], [10.08, 2.92, 22.27], [8.73, 9.82, 22.3], [0.61, 6.44, 11.5], [2.01, 7.01, 13.29]], "top_of_the_easiest_route_A": [[0.67, 2.84, 0.06], [0.67, 10.68, 0.66], [0.67, 6.33, 1.08], [2.02, 1.38, 1.73], [0.67, 7.08, 22.78], [2.02, 0.63, 23.42], [2.02, 4.98, 23.85], [2.02, 8.54, 24.44], [3.36, 2.84, 0.06], [3.36, 10.68, 0.66], [3.36, 6.33, 1.08], [4.7, 1.38, 1.73], [3.36, 7.08, 22.78], [4.7, 0.63, 23.42], [4.7, 4.98, 23.85], [4.7, 8.54, 24.44], [6.05, 2.84, 0.06], [6.05, 10.68, 0.66], [6.05, 6.33, 1.08], [7.39, 1.38, 1.73], [6.05, 7.08, 22.78], [7.39, 0.63, 23.42], [7.39, 4.98, 23.85], [7.39, 8.54, 24.44], [8.73, 2.84, 0.06], [8.73, 10.68, 0.66], [8.73, 6.33, 1.08], [10.08, 1.38, 1.73], [8.73, 7.08, 22.78], [10.08, 0.63, 23.42], [10.08, 4.98, 23.85], [10.08, 8.54, 24.44], [2.02, 4.14, 2.21], [0.67, 8.64, 2.22], [0.67, 11.08, 3.18], [2.02, 6.65, 3.36], [0.68, 2.3, 3.82], [2.02, 9.19, 4.41], [0.67, 4.76, 4.62], [2.02, 0.42, 5.28], [0.68, 7.28, 5.6], [2.02, 2.91, 6.08], [0.67, 9.92, 6.56], [2.03, 5.39, 6.88], [0.69, 1.04, 7.52], [2.03, 8.0, 7.78], [0.69, 3.54, 8.32], [2.02, 10.54, 8.77], [0.68, 6.1, 8.97], [0.69, 8.58, 9.96], [2.02, 1.66, 9.88], [2.04, 4.3, 10.48], [0.64, 11.16, 10.93], [0.67, 2.75, 12.12], [2.15, 9.43, 12.04], [2.02, 0.61, 12.97], [2.03, 4.9, 13.24], [0.64, 9.97, 14.14], [0.6, 7.17, 14.97], [2.01, 2.7, 14.48], [2.01, 0.28, 15.5], [0.67, 4.68, 15.66], [2.03, 9.1, 16.22], [0.67, 2.19, 16.7], [2.04, 6.6, 17.03], [0.67, 10.99, 17.64], [2.02, 4.13, 17.91], [0.67, 8.52, 18.44], [2.01, 1.51, 18.89], [0.66, 6.04, 19.23], [2.02, 10.4, 19.89], [0.67, 3.45, 20.08], [2.02, 7.95, 20.69], [0.67, 0.91, 21.14], [2.02, 5.34, 21.33], [2.02, 2.92, 22.28], [0.67, 9.82, 22.3], [4.7, 4.14, 2.21], [3.36, 8.64, 2.22], [3.36, 11.08, 3.18], [4.71, 6.65, 3.36], [3.36, 2.3, 3.82], [4.71, 9.19, 4.4], [3.37, 4.76, 4.63], [4.7, 0.42, 5.29], [3.37, 7.28, 5.6], [4.71, 2.91, 6.09], [3.37, 9.92, 6.56], [4.7, 5.39, 6.9], [3.36, 1.04, 7.53], [4.72, 7.99, 7.77], [3.36, 3.54, 8.34], [4.73, 10.55, 8.77], [3.36, 6.12, 9.06], [3.39, 8.58, 9.97], [4.67, 1.73, 9.87], [4.7, 4.38, 10.55], [3.42, 11.2, 10.9], [3.38, 6.48, 11.6], [3.37, 2.75, 12.13], [4.7, 8.65, 12.28], [4.69, 0.61, 12.97], [4.71, 5.05, 13.33], [3.41, 9.92, 14.16], [3.39, 7.21, 14.63], [4.7, 2.73, 14.46], [4.69, 0.3, 15.51], [3.35, 4.71, 15.62], [4.73, 9.08, 16.2], [3.36, 2.2, 16.7], [4.7, 6.61, 16.94], [3.36, 10.99, 17.64], [4.7, 4.13, 17.89], [3.37, 8.52, 18.45], [4.7, 1.51, 18.89], [3.37, 6.04, 19.22], [4.7, 10.4, 19.89], [3.36, 3.44, 20.08], [4.7, 7.94, 20.69], [3.36, 0.91, 21.14], [4.71, 5.34, 21.33], [4.7, 2.91, 22.27], [3.36, 9.82, 22.3], [7.39, 4.14, 2.21], [6.05, 8.64, 2.22], [6.05, 11.08, 3.18], [7.39, 6.64, 3.36], [6.05, 2.3, 3.82], [7.39, 9.19, 4.4], [6.05, 4.76, 4.63], [7.39, 0.42, 5.28], [6.05, 7.27, 5.6], [7.39, 2.91, 6.09], [6.06, 9.91, 6.56], [7.39, 5.38, 6.91], [6.05, 1.04, 7.53], [7.38, 7.98, 7.78], [6.04, 3.53, 8.37], [7.39, 10.53, 8.8], [6.04, 6.1, 9.07], [6.05, 8.56, 9.98], [7.4, 1.75, 9.83], [7.39, 4.38, 10.55], [6.04, 10.93, 11.06], [6.04, 6.5, 11.64], [6.05, 2.75, 12.13], [7.4, 8.66, 12.26], [7.4, 0.59, 12.96], [7.39, 5.04, 13.31], [6.05, 9.94, 14.07], [6.03, 7.22, 14.47], [7.39, 2.71, 14.46], [7.4, 0.3, 15.51], [6.05, 4.72, 15.61], [7.38, 9.08, 16.17], [6.05, 2.21, 16.69], [7.38, 6.61, 16.93], [6.05, 10.98, 17.63], [7.39, 4.14, 17.88], [6.05, 8.51, 18.44], [7.39, 1.5, 18.89], [6.04, 6.04, 19.2], [7.39, 10.4, 19.89], [6.04, 3.44, 20.07], [7.38, 7.94, 20.69], [6.04, 0.91, 21.14], [7.38, 5.33, 21.34], [7.39, 2.91, 22.27], [6.04, 9.81, 22.29], [10.08, 4.14, 2.21], [8.74, 8.63, 2.22], [8.74, 11.08, 3.18], [10.08, 6.65, 3.36], [8.73, 2.3, 3.82], [10.08, 9.19, 4.41], [8.73, 4.76, 4.63], [10.09, 0.42, 5.28], [8.73, 7.27, 5.6], [10.08, 2.91, 6.08], [8.73, 9.91, 6.56], [10.07, 5.39, 6.88], [8.74, 1.04, 7.52], [10.07, 7.99, 7.77], [8.74, 3.53, 8.34], [10.07, 10.54, 8.78], [8.74, 6.1, 9.06], [8.73, 8.56, 9.96], [10.14, 1.75, 9.83], [10.04, 4.32, 10.5], [8.74, 10.95, 11.05], [8.73, 6.49, 11.63], [8.73, 2.74, 12.12], [10.03, 8.82, 12.16], [10.09, 0.6, 12.97], [10.08, 5.02, 13.31], [8.72, 9.94, 14.09], [8.71, 7.22, 14.48], [10.07, 2.72, 14.46], [10.09, 0.29, 15.5], [8.74, 4.73, 15.62], [10.03, 9.11, 16.23], [8.73, 2.21, 16.7], [10.02, 6.61, 17.03], [8.72, 11.0, 17.64], [10.07, 4.13, 17.91], [8.72, 8.51, 18.45], [10.08, 1.51, 18.89], [8.71, 6.04, 19.24], [10.08, 10.4, 19.89], [8.73, 3.44, 20.08], [10.07, 7.95, 20.69], [8.73, 0.91, 21.14], [10.06, 5.34, 21.33], [10.07, 2.91, 22.28], [8.73, 9.82, 22.3], [0.65, 6.28, 11.44], [1.19, 7.71, 12.98]]}, "notes_on_the_results": {"doubts": ["For Cl as an interstitial, or on a site beside an interstitial Rh atom, at the boundary: its highest hop along [22-1] moves 6 atoms at once, by 8.5 Å in all, in a cell only 10.7 Å wide, so its barrier may depend on that width."]}, "run_times": ["search for forms and paths on the learned potential PET-MAD, 30 runs (107 to 217 atoms): 2 to 3,434 s each on 8 vCPUs (AMD EPYC, Intel Xeon).", "search for forms and paths on the learned potential PET-MAD, 2 runs (215 to 217 atoms): 7,147 to 9,545 s each on 16 vCPUs (AMD EPYC).", "force constants on the learned potential PET-MAD, from which DFT's optimiser starts, 22 runs (215 to 217 atoms): 58 to 311 s each on 8 vCPUs (AMD EPYC, Intel Xeon).", "r²SCAN relaxations of forms, paths and saddles in the DFT code, 30 runs (215 to 217 atoms): 18 to 208 s each on one H100.", "r²SCAN single point, with a search for lower electronic states, in the DFT code, 20 runs (107 to 217 atoms): 35 to 111 s each on one H100.", "PBEsol stresses of the perfect crystal, for its lattice, in the DFT code (1 atoms): 6 s on 16 vCPUs (AMD EPYC).", "PBEsol single point, with a search for lower electronic states, in the DFT code, 10 runs (108 to 217 atoms): 30 to 54 s each on one H100.", "RPBE stresses of the perfect crystal, for its lattice, in the DFT code (1 atoms): 5 s on 16 vCPUs (AMD EPYC).", "RPBE single point, with a search for lower electronic states, in the DFT code, 10 runs (108 to 217 atoms): 20 to 59 s each on one H100.", "r²SCAN single point, with a search for lower electronic states, in the DFT code (215 atoms): 1,974 s on 32 vCPUs (AMD EPYC 9755).", "r²SCAN single point, with a search for lower electronic states, in the DFT code, 2 runs (108 to 216 atoms): 39 to 89 s each on one H200.", "r²SCAN relaxations of forms, paths and saddles in the DFT code, 7 runs (107 to 109 atoms): 386 to 1,886 s each on 8 vCPUs (AMD EPYC, Intel Xeon).", "PBEsol single point, with a search for lower electronic states, in the DFT code, 2 runs (107 atoms): 249 to 360 s each on 8 vCPUs (AMD EPYC, Intel Xeon).", "RPBE single point, with a search for lower electronic states, in the DFT code, 2 runs (107 atoms): 237 to 432 s each on 8 vCPUs (AMD EPYC, Intel Xeon).", "r²SCAN single point, with a search for lower electronic states, in the DFT code, 3 runs (109 atoms): 240 to 872 s each on 16 vCPUs (AMD EPYC, Intel Xeon).", "PBEsol single point, with a search for lower electronic states, in the DFT code, 2 runs (109 atoms): 217 to 264 s each on 16 vCPUs (AMD EPYC, Intel Xeon).", "RPBE single point, with a search for lower electronic states, in the DFT code, 2 runs (109 atoms): 337 to 390 s each on 16 vCPUs (Intel Xeon).", "PBEsol single point, with a search for lower electronic states, in the DFT code (108 atoms): 25 s on one H200.", "RPBE single point, with a search for lower electronic states, in the DFT code (108 atoms): 25 s on one H200."]}